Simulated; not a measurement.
{"property": "segregation of a dopant, solute or vacancy to a planar fault", "host": "SiC", "host_structure": "zinc-blende", "fault": "intrinsic stacking fault on (1 1 1)", "guest": "As on a site of Si, at a charge of +1", "series": ["Guests on sites of Si at the intrinsic stacking fault on (1 1 1) in zinc-blende SiC"], "definition": "A segregation energy is that of the cell with the guest at a site, less that with it at the reference, 12.9 Å from the fault's middle. A negative one means that the fault binds the guest. The cell has a uniform background of opposite charge, and no free carriers. The record is for this charge alone, which needn't be the stable one. The fault is polar: in r²SCAN an electron's potential energy steps by +0.244 eV across it, as the height rises towards the cation face. So a positive guest lies 0.244 eV higher anywhere below the fault, until free carriers screen the step. Its energies are shifted to count from the crystal on the other side, with the repeated cell's own field taken out. Every method takes r²SCAN's step, so they agree more than they otherwise would. ", "method": "r²SCAN in VASP 6.6.1, with plane waves and PAW, in a fixed periodic cell of 264 sites, in which the faults lie 28 Å apart and the guest 10.7 Å from its images. The learned potential PET-MAD, which knows no charge, relaxed 24 starts, with the guest or its neighbours pushed off each site. r²SCAN relaxed every atom, from each ideal site, shaken and without symmetry. It took the PAW files C, Si and As, and our own optimiser moved the atoms. Any Bader charges are critic2's, on VASP's grid, and any moments are within the PAW spheres. The plane waves had a cutoff of 500 eV, with Gaussian smearing of 0.01 eV, and energies are taken to zero width. The k-mesh was 2×2×1, shifted off Γ. Each final structure was run with and without spin, unless it had closed shells and a gap of over 0.4 eV, and the lower state kept. HSE06 and PBEsol repeated the main sites as single points on r²SCAN's structures, at 500 and 500 eV. The structures were scaled by 1.001 for PBEsol, which brings the pure host to that functional's own volume. HSE06 began from r²SCAN's spin, at the one k-point (¼, ¼, ¼) and with a coarser grid for the orbitals, and its energies add r²SCAN's change from those to its own mesh and grid. There is no spin–orbit coupling, and no vibration or temperature. Neighbours are listed out to 2.30 Å, or to 1.22 times the nearest one's distance if that is more. The clean fault's and the perfect crystal's values are from smaller cells, with their own meshes and cutoffs. VASP's warning BRMIX is harmless where it comes from starting a charged cell with neutral atoms' densities.", "known_errors": "No segregation energy has been checked against a measurement. Wider or longer cells moved ten guests' energies by 0.003 eV (3%) on average, and at most by 0.019. A search with about three times the starts, and harder shakes, changed one of 32 cases drawn at random by over 0.01 eV: an interstitial H, by 0.08. None of those guests had a lone pair. Any checks and tests that are quoted were made in another program, our DFT code, on like cells. On 33 cases in semiconductors, the two programs' segregation energies differed on average by 0.005 eV (2%) in r²SCAN and 0.004 (2%) in HSE06, and at most by 0.04 of 1.5 eV.", "segregation_energy_on_the_site_nearest_the_fault's_middle_eV": {"r2SCAN": 0.139, "HSE06": 0.142, "PBEsol": 0.139}, "agreement": "The methods agree on the sign. They span 0.003, or 2% of their mean size.", "lowest_site_near_the_fault": {"height_ang": 2.83, "segregation_energy_eV": {"r2SCAN": 0.032, "HSE06": 0.029, "PBEsol": 0.033}}, "sites": [{"height_ang": 0.32, "segregation_energy_eV": {"r2SCAN": 0.139, "HSE06": 0.142, "PBEsol": 0.139}, "r2SCAN": {"without_the_guest": {"stacking": "hexagonal", "neighbours_ang": "3 C at 1.886, 1 C at 1.891"}, "neighbours_ang": "4 C at 1.928", "move_off_the_site_ang": 0.0, "bader_charge_e": 1.3, "gap_on_a_mesh_that_misses_the_band_edges_eV": 2.17}}, {"height_ang": -2.21, "segregation_energy_eV": {"r2SCAN": 0.23, "HSE06": 0.236, "PBEsol": 0.23}, "r2SCAN": {"without_the_guest": {"stacking": "hexagonal", "neighbours_ang": "4 C at 1.888"}, "neighbours_ang": "4 C at 1.931", "move_off_the_site_ang": 0.0, "bader_charge_e": 1.3, "gap_on_a_mesh_that_misses_the_band_edges_eV": 2.08}}, {"height_ang": 2.83, "segregation_energy_eV": {"r2SCAN": 0.032, "HSE06": 0.029, "PBEsol": 0.033}, "r2SCAN": {"without_the_guest": {"stacking": "cubic", "neighbours_ang": "4 C at 1.885"}, "neighbours_ang": "4 C at 1.926", "move_off_the_site_ang": 0.01, "bader_charge_e": 1.3, "gap_on_a_mesh_that_misses_the_band_edges_eV": 2.19}}, {"height_ang": -4.73, "segregation_energy_eV": {"r2SCAN": 0.248}, "r2SCAN": {"without_the_guest": {"stacking": "cubic", "neighbours_ang": "4 C at 1.885"}, "neighbours_ang": "4 C at 1.928", "move_off_the_site_ang": 0.0, "bader_charge_e": 1.3, "gap_on_a_mesh_that_misses_the_band_edges_eV": 1.97}}, {"height_ang": -12.27, "segregation_energy_eV": {"r2SCAN": 0.245}, "r2SCAN": {"without_the_guest": {"stacking": "cubic", "neighbours_ang": "4 C at 1.885"}, "neighbours_ang": "4 C at 1.928", "move_off_the_site_ang": 0.0, "bader_charge_e": 1.3, "gap_on_a_mesh_that_misses_the_band_edges_eV": 1.85}}, {"height_ang": 12.89, "role": "the reference", "stands_at_eV": 0.0, "r2SCAN": {"without_the_guest": {"stacking": "cubic", "neighbours_ang": "4 C at 1.885"}, "neighbours_ang": "4 C at 1.928", "move_off_the_site_ang": 0.0, "bader_charge_e": 1.3, "gap_on_a_mesh_that_misses_the_band_edges_eV": 1.89}}], "clean_fault_r2SCAN": {"energy_mJ_per_m2": 17.3, "expansion_along_the_normal_ang": 0.017, "volume_for_each_site_ang3": 10.32}, "perfect_crystal_r2SCAN": {"space_group": "F-43m (216)", "unstrained_cell_to_which_the_indices_refer": {"a_ang": 4.354, "b_ang": 4.354, "c_ang": 4.354, "alpha": 90.0, "beta": 90.0, "gamma": 90.0}, "bulk_modulus_at_fixed_shape_and_sites_GPa": 228, "unstrained_gap_on_its_own_denser_mesh_eV": 1.73}, "structures_r2SCAN": {"about": "The atoms are those nearest the guest, in Å from it, with z along the fault's normal.", "cell_ang": [[9.236, -5.333, 0.0], [0.0, 10.665, 0.0], [0.0, 0.0, 27.668]], "at_a_height_of_0.32_ang": ["As 0.000 0.000 0.000", "C -1.571 -0.907 -0.651", "C 0.000 1.814 -0.651", "C 1.570 -0.907 -0.651", "C 0.000 0.000 1.931", "Si 1.561 2.684 0.003", "Si 3.105 0.010 0.003", "Si -1.544 -2.694 0.003", "Si 1.544 -2.694 0.003", "Si -3.105 0.010 0.003", "Si -1.561 2.684 0.003", "Si -1.563 -0.903 2.535", "Si 1.564 -0.903 2.535", "Si 0.000 1.805 2.535", "Si -1.547 -0.893 -2.562", "Si 0.000 1.786 -2.562", "Si 1.547 -0.893 -2.562", "C 0.000 0.000 -3.155"], "at_the_reference": ["As 0.000 0.000 0.000", "C 1.574 0.909 -0.643", "C 0.000 -1.818 -0.643", "C -1.574 0.909 -0.643", "C 0.000 0.000 1.929", "Si 1.544 2.695 0.009", "Si 3.106 -0.011 0.009", "Si -1.562 -2.685 0.009", "Si -3.106 -0.011 0.008", "Si -1.543 2.695 0.009", "Si 1.563 -2.685 0.008", "Si -1.563 -0.902 2.535", "Si 1.563 -0.902 2.536", "Si 0.000 1.804 2.535", "Si -1.544 0.892 -2.551", "Si 1.545 0.892 -2.551", "Si 0.000 -1.784 -2.551"]}, "run_times": ["r²SCAN relaxation of the perfect crystal, in VASP (2 atoms): 102 s on 16 vCPUs (AMD EPYC).", "r²SCAN relaxation of a fault, with single points of it and of the perfect crystal, in VASP, 2 runs (22 to 40 atoms): 481 to 1,114 s each on 32 vCPUs (AMD EPYC).", "a search of a guest's sites and forms on the learned potential PET-MAD (264 atoms): 163 s on 16 vCPUs (Intel Xeon).", "r²SCAN runs of the wide cell without a guest, in VASP, 2 runs (264 atoms): 739 to 3,918 s each on 32 vCPUs (AMD EPYC, Intel Xeon).", "r²SCAN relaxation and single point of a guest at one site, in VASP, 6 runs (264 atoms): 3,445 to 5,262 s each on 32 vCPUs (AMD EPYC).", "HSE06 single points on r²SCAN's structures, in VASP, 4 runs (264 atoms): 1,970 to 2,393 s each on 32 vCPUs (AMD EPYC).", "PBEsol search for the perfect crystal's volume, in VASP (2 atoms): 15 s on 16 vCPUs (AMD EPYC).", "PBEsol single points on r²SCAN's structures, in VASP, 4 runs (264 atoms): 286 to 376 s each on 32 vCPUs (AMD EPYC, Intel Xeon)."]}